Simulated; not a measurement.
{"property": "nucleation of a metal on a surface: a small cluster, flat against heaped", "metal": "Rh", "atoms": 5, "substrate": "graphene", "series": ["Rh clusters on graphene, by the number of atoms", "Clusters of 5 atoms on graphene, by the metal", "Clusters of 5 Rh atoms, by the substrate"], "slab": "It's one free-standing layer. Its cell has 50 atoms.", "method": "Plane-wave PAW DFT in our DFT code, with a dipole correction, a 4×4 k-mesh and 0.05 eV of Gaussian smearing, from which the energies are extrapolated to none. r²SCAN+rVV10 (cutoff 450 eV) chose the structures. PBEsol (420 eV) and rev-vdW-DF2 (420 eV) relaxed those again wherever they give a value, with no wider search. Each of these has its own lattice constant. In our DFT code each final energy had a search for lower electronic states with collinear spins, which doesn't try every magnetic order. There is no spin–orbit, zero-point or thermal term, and no vibrations were calculated. The free atom is in each method's lowest state, which needn't be the real atom's.", "search": "The learned potentials PET-MAD-S v1.6.0 and PET-OMat-S v1.0.0 (with D3) and a third one relaxed 470 random, grown and altered starts, and any that split or came within 4.3 Å of its periodic image was dropped. r²SCAN+rVV10 at 450 eV on a 2×2 k-mesh shifted off Γ began to relax 24 of their low structures, and went on with 8, of which 4 had the full settings. A potential also chose some of the relaxations' steps, but every structure here ends on DFT's own forces (at most 0.06 eV/Å, or 0.08 in the other relaxed methods).", "definitions": "A cluster is heaped if an atom sits on top of others, or stands over 1.2 Å above one and clearly further from the slab, so an upright one counts. Any other is called flat, and can be tilted, puckered or even three-dimensional. Either may be a saddle. One under which a bond of the slab has parted counts apart, as reacted. Reactions, alloying and defects weren't searched for. But for their difference, the energies are of the lower of flat and heaped, and a positive binding is a gain.", "known_errors": "This method missed our own marks against measurements. In r²SCAN+rVV10, dimers' binding on metals had a median error of 47% (0.09 eV; always guessing the measured median gives 34%), too strong in 6 of 14, with the right sign in 10 of 11 changes over 0.1 eV. Lone atoms' binding, nearly all on metals, had a median error of 26% (0.53 eV; always guessing the measured median gives 15%), too strong in 21 of 26, with the right sign in 48 of 62 changes over 0.1 eV. Whether the flat cluster of six is the lower gave the observed wetting in 50 of 59 pairs, and wrongly said 'wets' in 9 and 'does not wet' in 0, while guessing that metals alone are wetted gets 50. No nitride, silica or passivated face was among these. A search of twice the effort from another seed, on 25 random pairs of this sort, ended over 0.1 eV lower for 8 of 129 structures and as much higher for 1 (by at most 1.2 eV, or 11% of that one's binding against free atoms). It found 6 forms that the first hadn't, and missed 3. With a denser mesh (and a metal one layer thicker) or a wider sheet, the binding per atom of 12 clusters of four against free atoms moved by at most 0.09 eV (2%). Heaped less flat moved by at most 0.11 eV (10% of its mean size), but for one case whose new search missed the lowest heap, by 2.0 eV.", "energies_eV": {"heaped less flat, for the whole cluster (positive if flat is lower)": {"r²SCAN+rVV10": -1.16, "PBEsol": -0.6, "rev-vdW-DF2": -0.81}, "binding per atom, against lone adatoms": {"r²SCAN+rVV10": 1.67, "PBEsol": 1.54, "rev-vdW-DF2": 1.58}, "binding of the last atom, against a lone adatom": {"r²SCAN+rVV10": 2.29, "PBEsol": 2.27, "rev-vdW-DF2": 2.33}, "energy per atom over the bulk metal": {"r²SCAN+rVV10": 2.71, "PBEsol": 2.79, "rev-vdW-DF2": 2.64}, "binding per atom, against free atoms": {"r²SCAN+rVV10": 3.07, "PBEsol": 3.88, "rev-vdW-DF2": 3.47}, "binding against two clusters, of 3 and 2 atoms": {"r²SCAN+rVV10": 3.61, "PBEsol": 3.57, "rev-vdW-DF2": 3.52}}, "agreement_on_the_sign": {"heaped less flat, for the whole cluster (positive if flat is lower)": "all 3 methods agree", "binding per atom, against lone adatoms": "all 3 methods agree"}, "structures_in_r²SCAN+rVV10": {"surface_cell_ang": [[12.27, 0.0], [6.14, 10.63]], "flat": {"shape": "planar", "raised_atoms": 0, "distances_between_neighbours_ang": [2.53, 2.53, 2.56, 2.57, 2.57, 2.58, 2.58], "each_atom's_nearest_in_the_slab_ang": ["C 2.16, C 2.24", "C 2.16, C 2.23", "C 2.12, C 2.13", "C 2.13, C 2.22", "C 2.12, C 2.13"], "heights_over_the_clean_slab's_highest_atom_but_H_ang": [2.28, 2.28, 2.18, 2.22, 2.19], "largest_move_of_a_slab_atom_but_H_ang": 0.24, "bader_charge_e": 0.64, "atoms'_Hirshfeld_moments_muB": [1.3, 1.3, 0.6, 0.8, 0.6], "moment_of_the_cell_muB": 4.8, "work_function_eV": 4.2, "binding_within_the_cluster_lifted_off_and_frozen_eV": 11.23, "binding_of_that_frozen_cluster_to_the_slab_eV": 2.98, "distance_to_its_periodic_image_ang": 7.2, "atoms_from_its_middle_ang": ["Rh -0.52 -1.78 0.05", "Rh -1.81 0.43 0.05", "Rh 2.05 -1.73 -0.05", "Rh 0.76 0.44 -0.01", "Rh -0.48 2.64 -0.04"], "nearest_slab_atoms_ang": ["C -1.15 2.20 -2.00", "C 1.33 -2.09 -2.01", "C 0.10 0.06 -1.99", "C 2.56 -1.35 -2.08", "C 0.10 2.90 -2.08", "C -1.17 0.76 -1.99", "C 0.07 -1.38 -1.99", "C 1.34 0.78 -2.13", "C -2.40 0.05 -2.06", "C -1.17 -2.10 -2.07", "C 3.79 -2.08 -2.20", "C 0.09 4.33 -2.20", "C 1.34 2.20 -2.21", "C 2.57 0.07 -2.21", "C 1.31 -3.52 -2.20", "C -2.40 -1.38 -2.12", "C -2.39 2.90 -2.19", "C -3.62 0.77 -2.20", "C -1.15 -3.51 -2.21", "C 3.77 -3.49 -2.23", "C -1.14 5.02 -2.23", "C 2.54 -4.21 -2.26", "C -2.38 4.31 -2.25"]}, "heaped": {"shape": "three-dimensional", "raised_atoms": 2, "distances_between_neighbours_ang": [2.32, 2.43, 2.43, 2.43, 2.56, 2.56, 2.63, 2.63], "each_atom's_nearest_in_the_slab_ang": ["C 2.18, C 2.33", "C 4.23", "C 2.24, C 2.24", "C 2.18, C 2.33", "C 4.23"], "heights_over_the_clean_slab's_highest_atom_but_H_ang": [2.28, 4.33, 2.18, 2.28, 4.33], "largest_move_of_a_slab_atom_but_H_ang": 0.17, "bader_charge_e": 0.47, "atoms'_Hirshfeld_moments_muB": [0.6, 1.4, 1.0, 0.6, 1.4], "moment_of_the_cell_muB": 5.0, "work_function_eV": 3.96, "binding_within_the_cluster_lifted_off_and_frozen_eV": 13.03, "binding_of_that_frozen_cluster_to_the_slab_eV": 2.33, "distance_to_its_periodic_image_ang": 9.8, "atoms_from_its_middle_ang": ["Rh -1.54 0.23 -0.80", "Rh 1.17 0.30 1.25", "Rh 0.64 -1.12 -0.90", "Rh 0.57 1.45 -0.80", "Rh -0.84 -0.86 1.25"], "nearest_slab_atoms_ang": ["C 1.02 1.09 -2.91", "C -1.45 -0.34 -2.91", "C 1.03 -0.36 -2.97", "C -0.21 -1.07 -2.97", "C -1.46 1.09 -2.96", "C -0.22 1.81 -2.96", "C 2.26 -1.06 -3.05", "C -0.21 -2.49 -3.05", "C 2.26 1.80 -3.00", "C -2.69 -1.06 -3.00", "C -0.21 3.22 -3.05", "C -2.69 1.79 -3.05", "C 2.25 -2.48 -3.11", "C 1.02 -3.19 -3.11", "C 2.24 3.21 -3.05", "C -3.91 -0.34 -3.05", "C 1.02 3.92 -3.08", "C -3.91 1.08 -3.08"]}}, "lone_adatom": {"binding_against_the_free_atom_eV": {"r²SCAN+rVV10": 1.4, "PBEsol": 2.34, "rev-vdW-DF2": 1.89}, "in_r²SCAN+rVV10": {"each_atom's_nearest_in_the_slab_ang": ["C 2.28, C 2.29, C 2.29, C 2.29, C 2.31, C 2.31"], "heights_over_the_clean_slab's_highest_atom_but_H_ang": [1.8], "largest_move_of_a_slab_atom_but_H_ang": 0.02, "bader_charge_e": 0.33, "atoms'_Hirshfeld_moments_muB": [0.9], "moment_of_the_cell_muB": 1.0, "work_function_eV": 3.8}}, "free_atom's_unpaired_electrons": {"r²SCAN+rVV10": 3.0, "PBEsol": 3.0, "rev-vdW-DF2": 3.0, "r²SCAN+rVV10 in VASP": 3.0}, "bulk_metal_cohesive_energy_eV": {"r²SCAN+rVV10": 5.79, "PBEsol": 6.68, "rev-vdW-DF2": 6.11}, "clean_slab_in_r²SCAN+rVV10": {"work_function_eV": 4.27}, "other_runs": "Those of the lone adatom, the clean slab and the other references are in this pair's record of two atoms, and each smaller cluster's in its own.", "run_times": ["relaxations with a learned potential, and not DFT, 5 runs (55 atoms): 1 to 15 s each on one shared H100.", "search for a cluster's structures on the learned potential PET-MAD-S v1.6.0 (55 atoms): 441 s on 8 vCPUs (AMD EPYC).", "search for a cluster's structures on the learned potential PET-OMat-S v1.0.0 (55 atoms): 360 s on 8 vCPUs (AMD EPYC).", "r²SCAN+rVV10 points of a first look at a cluster, in our DFT code, 13 runs (55 atoms): 87 to 350 s each on 8 vCPUs (AMD EPYC, Intel Xeon).", "r²SCAN+rVV10 points of a first look at a cluster (first steps chosen on PET-MAD-S v1.6.0, corrected to them), in our DFT code, 5 runs (55 atoms): 120 to 221 s each on 8 vCPUs (AMD EPYC, Intel Xeon).", "r²SCAN+rVV10 points of a first look at a cluster (first steps chosen on PET-OMat-S v1.0.0, corrected to them), in our DFT code, 6 runs (55 atoms): 78 to 243 s each on 8 vCPUs (AMD EPYC, Intel Xeon).", "r²SCAN+rVV10 points that relax a cluster (first steps chosen on PET-OMat-S v1.0.0, corrected to them), in our DFT code, 3 runs (55 atoms): 36 to 126 s each on 8 vCPUs (AMD EPYC).", "r²SCAN+rVV10 points that relax a cluster, in our DFT code, 5 runs (55 atoms): 104 to 590 s each on 8 vCPUs (AMD EPYC, Intel Xeon).", "r²SCAN+rVV10 points that relax a cluster, with the search for lower states (first steps chosen on PET-OMat-S v1.0.0, corrected to them), in our DFT code, 3 runs (55 atoms): 242 to 872 s each on 16 vCPUs (AMD EPYC, Intel Xeon).", "r²SCAN+rVV10 points that relax a cluster, with the search for lower states, in our DFT code (55 atoms): 457 s on 16 vCPUs (AMD EPYC).", "PBEsol points that relax a cluster, with the search for lower states (first steps chosen on PET-OMat-S v1.0.0, corrected to them), in our DFT code (55 atoms): 226 s on 16 vCPUs (Intel Xeon).", "rev-vdW-DF2 points that relax a cluster, with the search for lower states (first steps chosen on PET-OMat-S v1.0.0, corrected to them), in our DFT code (55 atoms): 360 s on 16 vCPUs (Intel Xeon).", "r²SCAN+rVV10 single points of a cluster lifted off its slab, with the search for lower states, in our DFT code, 2 runs (5 atoms): 459 to 1,149 s each on 8 vCPUs (Intel Xeon).", "PBEsol points that relax a cluster, with the search for lower states, in our DFT code (55 atoms): 275 s on 16 vCPUs (Intel Xeon).", "rev-vdW-DF2 points that relax a cluster, with the search for lower states, in our DFT code (55 atoms): 235 s on 16 vCPUs (AMD EPYC)."]}